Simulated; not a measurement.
{"formula": "CsCl4", "space_group": "P2_1/c", "property": "Bader charges", "method": {"name": "r²SCAN+rVV10, with Bader's analysis of the density", "program": "our DFT code", "known_error": "In our tests on over 100 crystals, our DFT code's and VASP's mean charges of an element differed by 0.01 e in the median, and by about 0.3 e at most, in perchlorates, where our DFT code's match a calculation with all the electrons."}, "notes": ["Sites are numbered by element in the order of the structure's list, and are given only where an element's atoms differ by 0.05 e or more.", "A Bader charge is not an oxidation state: in a salt it's usually smaller, and in an alloy it also counts how the atoms share the space.", "Our own script averages the atoms' charges, and gives any maximum of the density on a bond between two like atoms of a non-metal or metalloid to those atoms.", "The remaining notes are on the crystal's structure and ground state.", "DFT overbinds the Cl₃⁻ ion. In our test of the free ion, Cl⁻ and Cl₂ bind by 1.07 eV in CCSD(T), but by 1.50 in r²SCAN and 1.29 in HSE06. So a crystal that holds it can seem more stable than it is, by about that difference for each ion. In our tests on three salts of Br₃⁻ and I₃⁻, which are measured from the solid halogens, r²SCAN and HSE06 differed by under 0.1 eV, against 0.6 to 0.7 for those of F₃⁻.", "The gap of a halide in r²SCAN+rVV10 is typically 25 to 35% too narrow, by our tests."], "values": {"mean_charges_e": {"Cs": 0.88, "Cl": -0.22}, "charges_of_unlike_sites_e": {"Cl1": -0.11, "Cl2": -0.42, "Cl3": -0.03, "Cl4": -0.33}, "mean_basin_volumes_Å3": {"Cs": 35.8, "Cl": 29.5}}, "structure": {"cell": {"a": 8.849, "b": 7.517, "c": 10.198, "beta": 114.35}, "sites": [["Cs", "4e", 0.2215, 0.1428, 0.3052], ["Cl", "4e", 0.0507, 0.6261, 0.9985], ["Cl", "4e", 0.1792, 0.5431, 0.4631], ["Cl", "4e", 0.3704, 0.7027, 0.3952], ["Cl", "4e", 0.4627, 0.1341, 0.6703]], "relaxed_in": "r²SCAN+rVV10", "starting_structure": "a guess, made by putting other elements into another crystal's structure, and relaxing or resizing it with learned potentials"}, "ground_state": {"method": "r²SCAN+rVV10", "program": "our DFT code", "energy_above_hull_meV_per_atom": 1, "magnetic_order": "none"}, "run_times": {"this_property": ["Our DFT code, r²SCAN+rVV10 single point with Bader charges (20 atoms, 72 k-points): 21 s on 16 vCPUs (Intel Xeon)."]}}